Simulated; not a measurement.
{"series": "Local modes of P_Si–O_i in β-Si₃N₄, by charge", "what_changes": "the charge", "about": "These values are gathered from the members' own records, and the series may have further members that aren't given here. A pair of members is compared in the methods that have both. The methods disagree on it if two put it in opposite orders, each by more than any stated margin, and it's otherwise too close to tell if one is within that margin. Signs are counted likewise. A percentage is null where the mean size is within the margin. Agreement between methods doesn't show that they're right.", "quantities": [{"quantity": "the harmonic wavenumber of the highest local vibrational mode of the defect's light atoms and their neighbours, in cm⁻¹", "methods_and_checks": ["Plane-wave PAW DFT in VASP, by finite displacements, in cells of 64 to 224 sites. Each method relaxes the defect itself, on one fixed lattice. A mode counts as local only outside the host's phonon bands, so a defect with none may still vibrate faster than one whose mode lies in a gap between them. Another method's value is for the mode that is highest in r²SCAN, though it may not be that method's own highest. It's r²SCAN's value times their ratio, which may be from a smaller cell or fewer k-points. A small v is a vacancy. For modes of heavier atoms, r²SCAN passed a check against 45 measured lines in semiconductors, with none in an oxide. It found no mode for one. Its harmonic values of the rest were 2.0% off on average and 9% at worst, and its changes between defects in one host were 8% off, with the right sign in 269 of the 270 that were over 3%. HSE06 was about 2% off, and PBEsol and RPBE 3 to 4% too low."], "members": [{"member": "-1", "note": "In r²SCAN it lies 5% above the host's phonon bands, but so near them that the longest longitudinal optical waves, which the cell lacks, may reach it. The light atom with the largest share is O (60%), which is nearest to P at 1.49 Å and N at 2.48 Å. The defect has another mode, which lies higher and above the bands, but has no value here.", "r²SCAN": 1179.0, "HSE06": 1195.0, "PBEsol": 1138.0, "RPBE": 1140.0}, {"member": "0", "note": "In r²SCAN it lies 7% above the host's phonon bands. The light atom with the largest share is O (60%), which is nearest to P at 1.49 Å and N at 2.49 Å.", "r²SCAN": 1194.0, "HSE06": 1211.0, "PBEsol": 1152.0, "RPBE": 1154.0}], "agreement": {"margin": 10.0, "all methods": {"on_each_member's_sign": {"agree": 2, "disagree": 0}, "on_each_pair's_order": {"agree": 1, "disagree": 0}}, "HSE06 against r²SCAN": {"on_each_member's_sign": {"agree": 2, "disagree": 0}, "on_each_pair's_order": {"agree": 1, "disagree": 0}, "mean_difference": 16.5, "mean_absolute_difference_as_percent_of_the_mean_size": 1.4, "mean_absolute_difference_in_changes_between_members_as_percent_of_their_mean_size": 6.7}, "PBEsol against r²SCAN": {"on_each_member's_sign": {"agree": 2, "disagree": 0}, "on_each_pair's_order": {"agree": 1, "disagree": 0}, "mean_difference": -41.5, "mean_absolute_difference_as_percent_of_the_mean_size": 3.5, "mean_absolute_difference_in_changes_between_members_as_percent_of_their_mean_size": 6.7}, "RPBE against r²SCAN": {"on_each_member's_sign": {"agree": 2, "disagree": 0}, "on_each_pair's_order": {"agree": 1, "disagree": 0}, "mean_difference": -39.5, "mean_absolute_difference_as_percent_of_the_mean_size": 3.3, "mean_absolute_difference_in_changes_between_members_as_percent_of_their_mean_size": 6.7}}}]}